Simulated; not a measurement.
{"subject": "a clean grain boundary", "material": "TaC (rock salt)", "boundary": "Σ5 (210)[001] symmetric tilt boundary", "method": "Plane-wave PAW DFT in our DFT code, at 0 K, without vibrations or spin–orbit coupling. The cell is a periodic bicrystal of 48 atoms, with two equivalent boundaries about 13 Å apart. r²SCAN relaxed its atoms (to 0.01 eV/Å, from a shaken start in place of the program's test for saddles) and its third vector, with the other two held at r²SCAN's bulk lattice. The boundary's energy is the bicrystal's excess over the perfect crystal, on the same k-points in the plane. The work of separation is the energy to part one boundary into two faces in the same repeat, so it has no plastic work and no larger reconstruction. The faces are as the cut leaves them, and may keep part of the boundary. r²SCAN relaxed the faces on a coarser mesh, and their energy is on the bicrystal's. The values in PBEsol and RPBE are single points on r²SCAN's structures, scaled evenly to each method's own bulk volume. The bicrystal's mesh has 190 k-points, a Gaussian smearing of 0.15 eV is extrapolated to none, and the smooth cutoff's middle is 450 eV in r²SCAN, 450 eV in PBEsol and 450 eV in RPBE. The search for lower electronic states was on for these energies.", "search": "Potentials only proposed the structures. 1,785 trials, many with annealing, varied the grains' slide and the boundary's number of atoms, in repeats of up to 2 coincidence cells, at the crystal's own composition. Most ran on the learned potential NEP89, and the learned potential PET-MAD ranked the best. The first two searches, which were independent, ended on the same energy. r²SCAN relaxed 2 candidates, and this is the lowest that ended soundly, or the simplest within 0.003 J/m² plus 0.7% of it. The cut is the weakest that the potential found among 24 flat and wavy ones.", "lab_check": "Our energies of conducting compounds' boundaries have no lab check, as we found no usable measurement.", "our_tests": "These are of samples from all our crystals. Of 62 boundaries searched again, about three times as long and from other seeds, 4 fell by 3 to 5% in energy and no other by over 1%. In 30, grains 1.7 times as thick changed the energy by 1.3% on average (at most 6.5%), and the excess volume by 0.03 Å (10% of its mean). Relaxing 13 again, with no symmetry and the program's own tolerances and test for saddles, left 12 within 0.5%, while one grain of the other transformed. On six, VASP's r²SCAN was within 3% of our DFT code's in the work of separation, and in the energy within 4%, or 0.003 J/m² for a twin of 0.02.", "doubts": ["Its work of separation is an upper bound, as a larger repeat or a further search may find a weaker cut."], "geometry": {"relation": "The upper grain is the lower one turned by 180° about the boundary's normal.", "disorientation_deg": 36.9, "lower_grain's_directions": {"x": "[001]", "y": "[1-20]"}, "r²SCAN_lattice_constants_A": [4.462, 4.462, 4.462], "in_series": ["symmetric tilt about [001], at 53.1° (the tilt angle, which is 0° on (100))", "symmetric tilt about [11-2], at 101.5° (the tilt angle, which is 0° on (1-10))", "the misorientation of the (310) twin, on other planes through [001], at 45.0° (the plane's inclination to (310))"]}, "boundary_energy_J_m2": {"r²SCAN": 1.807, "PBEsol": 2.17, "RPBE": 1.629}, "work_of_separation_J_m2": {"r²SCAN": 3.26, "PBEsol": 3.35, "RPBE": 2.68}, "agreement": "The methods agree on the sign of the boundary's energy, and span 30% of r²SCAN's value. The methods agree on the sign of the work of separation, and span 21% of r²SCAN's value.", "r²SCAN_plain_faces": {"about": "r²SCAN relaxed the perfect crystal's slab, 14 Å thick or more and in its smallest repeat, at the flat cut on this plane that the potential found weakest. Where the grains' planes differ, it's the mean of their two slabs. The work to those faces is the work of that cleaving less the boundary's energy.", "work_of_cleaving_the_perfect_crystal_J_m2": 5.16, "work_of_separation_to_those_faces_J_m2": 3.35}, "r²SCAN_form": {"about": "A bond joins unlike atoms within 2.79 Å, so any between like atoms go uncounted. An atom is disturbed if its nearest shells, of twelve or more atoms, lie, as a root mean square, over a tenth of the shortest bond from their places in either grain. A hole's radius is the distance from its middle to the nearest nucleus. Counts are for one boundary.", "excess_volume_A3_per_A2": 1.01, "repeat_in_coincidence_cells": 1, "repeat's_area_A2": 22.3, "the_boundary's_plane_is": "a glide plane", "disturbed_atoms_per_nm2": 53.9, "net_bonds_missing_per_nm2": 18.0, "bonds_cut_in_separation_per_nm2": 9.0, "shortest_distances_A": {"bicrystal": {"C–C": 3.05, "C–Ta": 2.06, "Ta–Ta": 3.06}, "bulk": {"C–C": 3.16, "C–Ta": 2.23, "Ta–Ta": 3.16}}, "roomiest_hole's_radius_A": {"bicrystal": 2.49, "bulk": 1.93}}, "r²SCAN_sites": {"about": "The 6 most disturbed of the boundary's unlike sites, and then the bulk's.", "columns": ["element", "height_over_the_boundary_A", "in_each_repeat", "bonds", "shortest_bond_A", "mean_bond_A", "voronoi_volume_A3", "bader_charge_e"], "rows": [["Ta", 1.08, 2, 5, 2.06, 2.17, 13.2, 1.94], ["C", 1.04, 2, 5, 2.12, 2.19, 13.7, -1.89], ["Ta", 2.14, 2, 5, 2.06, 2.19, 13.9, 1.86], ["C", 1.95, 2, 5, 2.06, 2.2, 14.7, -1.85], ["Ta", 2.91, 2, 6, 2.13, 2.24, 11.2, 2.02], ["C", 2.99, 2, 6, 2.21, 2.23, 11.1, -2.05], ["Ta", "bulk", null, 6, 2.23, 2.23, 11.1, 2.01], ["C", "bulk", null, 6, 2.23, 2.23, 11.1, -2.01]]}, "r²SCAN_other_forms": [{"repeat_in_coincidence_cells": 1, "boundary_energy_J_m2": 1.994, "excess_volume_A3_per_A2": 0.46}], "r²SCAN_structure": {"about": "The relaxed bicrystal, in Cartesian Å. One boundary lies at z = 12.99, and the other at about 0.", "cell": [[4.462, 0.0, 0.0], [-2.231, 4.989, 0.0], [0.0, 0.0, 25.973]], "atoms": ["C 1.12 3.46 1.04", "Ta -1.12 3.39 1.08", "C 3.35 1.52 1.95", "Ta 1.12 1.57 2.14", "Ta 1.12 4.61 2.91", "C -1.12 4.50 2.99", "C 1.12 2.50 3.98", "Ta -1.12 2.52 4.04", "Ta 1.12 0.46 4.99", "C 3.35 0.51 5.00", "Ta 1.12 3.48 5.96", "C -1.12 3.50 6.03", "C 1.12 1.49 6.96", "Ta 3.35 1.51 7.03", "C 1.12 4.48 7.99", "Ta -1.12 4.53 7.99", "Ta 1.12 2.47 8.94", "C 3.35 2.48 9.01", "C 1.12 0.49 10.00", "Ta 3.35 0.38 10.08", "Ta -1.12 3.42 10.84", "C 1.12 3.46 11.03", "Ta 1.12 1.60 11.91", "C 3.35 1.53 11.94", "C 1.12 1.53 14.03", "Ta 3.35 1.60 14.07", "C -1.12 3.46 14.94", "Ta 1.12 3.42 15.13", "Ta 1.12 0.38 15.89", "C 3.35 0.49 15.97", "C 1.12 2.48 16.97", "Ta 3.35 2.47 17.03", "Ta 1.12 4.53 17.98", "C -1.12 4.48 17.98", "Ta 1.12 1.51 18.95", "C 3.35 1.49 19.01", "C 1.12 3.50 19.95", "Ta -1.12 3.48 20.01", "C 1.12 0.51 20.98", "Ta 3.35 0.46 20.98", "Ta 1.12 2.52 21.93", "C -1.12 2.50 21.99", "C 1.12 4.50 22.99", "Ta -1.12 4.61 23.07", "Ta 3.35 1.57 23.83", "C 1.12 1.52 24.02", "Ta 1.12 3.39 24.89", "C -1.12 3.46 24.93"]}, "run_times": ["search for the boundary's low forms, on the learned potential NEP89 (in LAMMPS) and the learned potential PET-MAD, 2 runs: 859 to 874 s each on 16 vCPUs (AMD EPYC).", "r²SCAN relaxation of the bulk, in our DFT code (2 atoms): 16 s on 16 vCPUs (AMD EPYC).", "r²SCAN relaxation of one form of the boundary, with single points of it and of the perfect crystal, in our DFT code, 2 runs (48 to 52 atoms): 336 to 363 s each on 16 vCPUs (Intel Xeon, Intel Xeon 6975P-C).", "r²SCAN single points of the bicrystal and the perfect crystal, in our DFT code, 2 runs (48 to 52 atoms): 821 to 1,245 s each on 16 vCPUs (Intel Xeon).", "search for the weakest cut, on the learned potential PET-MAD (48 atoms): 59 s on 16 vCPUs (AMD EPYC).", "r²SCAN relaxation and single point of the cleaved cell, in our DFT code, 2 runs (30 to 48 atoms): 416 to 1,449 s each on 16 vCPUs (Intel Xeon).", "PBEsol relaxation of the bulk, in our DFT code (2 atoms): 16 s on 16 vCPUs (AMD EPYC).", "PBEsol single points of the bicrystal and the perfect crystal, in our DFT code (48 atoms): 432 s on 16 vCPUs (AMD EPYC).", "PBEsol single point of the cleaved cell, in our DFT code (48 atoms): 445 s on 16 vCPUs (Intel Xeon).", "RPBE relaxation of the bulk, in our DFT code (2 atoms): 18 s on 16 vCPUs (AMD EPYC).", "RPBE single points of the bicrystal and the perfect crystal, in our DFT code (48 atoms): 252 s on 16 vCPUs (Intel Xeon).", "RPBE single point of the cleaved cell, in our DFT code (48 atoms): 669 s on 16 vCPUs (Intel Xeon).", "search for the perfect crystal's weakest flat cut, on the learned potential PET-MAD (30 atoms): 28 s on 8 vCPUs (Intel Xeon)."]}